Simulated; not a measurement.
{"series": "Wet etching by F⁻ with NH₄⁺, with 3 further water molecules: Si–N(SiH₃)₂, with NH₂ or F on the centre", "what_changes": "the number of F groups on the centre", "about": "These values are gathered from the members' own records, and the series may have further members that aren't given here. A pair of members is compared in the methods that have both. The methods disagree on it if two put it in opposite orders, each by more than any stated margin, and it's otherwise too close to tell if one is within that margin. Signs are counted likewise. A percentage is null where the mean size is within the margin. Agreement between methods doesn't show that they're right.", "quantities": [{"quantity": "the free-energy barrier at 25 °C, in kJ/mol, as the largest rise from the separate reactants, their complex or an intermediate", "methods_and_checks": ["Each cluster is a free molecule, whose name gives the bond that breaks after a dash, or as atoms 1 and 2 of its SMILES, and one step's rate isn't a film's etch rate. The functionals' values are def2-TZVPD single points by PySCF 2.15.1, in SMD water unless another continuum is named, on B3LYP-D4's structures, which a learned potential proposed, and with B3LYP-D4's vibrations. Any CCSD(T) is Psi4 1.11's DLPNO, with MP2's correction to the basis limit and ωB97M-V's solvation. The separate reactants are the cluster alone, and the etchant with its waters, each at 1 mol/L but for water, which is pure. Every method's barrier is along the path whose top is the lowest found by ωB97M-V, though it may start from a minimum beside that path, and every method's highest free energy is on that same path, which needn't be the lowest by the other methods. These calculations missed their check against measurements. ωB97M-V's barriers are 13 kJ/mol (17%) off on average for molecules in water, and order 49 of 53 clearly different pairs rightly, but its differences are about as far off as the measured ones are large. Against films' etch rates it's 27 kJ/mol (30%) off for Si, Ge and their compounds, and 44 (54%) too low for metals' oxides. It orders only 24 of 35 clear pairs of films rightly, and wrongly makes nitride faster than silica in dilute HF, and Ge slower than Si in H₂O₂.", "The etchant's parts start together, and the cost of bringing them together from a dilute bath is left out."]}, {"quantity": "the path's highest free energy above the separate reactants at 25 °C, in kJ/mol", "methods_and_checks": ["Each cluster is a free molecule, whose name gives the bond that breaks after a dash, or as atoms 1 and 2 of its SMILES, and one step's rate isn't a film's etch rate. The functionals' values are def2-TZVPD single points by PySCF 2.15.1, in SMD water unless another continuum is named, on B3LYP-D4's structures, which a learned potential proposed, and with B3LYP-D4's vibrations. Any CCSD(T) is Psi4 1.11's DLPNO, with MP2's correction to the basis limit and ωB97M-V's solvation. The separate reactants are the cluster alone, and the etchant with its waters, each at 1 mol/L but for water, which is pure. Every method's barrier is along the path whose top is the lowest found by ωB97M-V, though it may start from a minimum beside that path, and every method's highest free energy is on that same path, which needn't be the lowest by the other methods. These calculations missed their check against measurements. ωB97M-V's barriers are 13 kJ/mol (17%) off on average for molecules in water, and order 49 of 53 clearly different pairs rightly, but its differences are about as far off as the measured ones are large. Against films' etch rates it's 27 kJ/mol (30%) off for Si, Ge and their compounds, and 44 (54%) too low for metals' oxides. It orders only 24 of 35 clear pairs of films rightly, and wrongly makes nitride faster than silica in dilute HF, and Ge slower than Si in H₂O₂.", "The etchant's parts start together, and the cost of bringing them together from a dilute bath is left out."], "members": [{"member": "Si(NH₂)₃–N(SiH₃)₂", "ωB97M-V": 68.2, "PBE0-D3(BJ)": 64.1, "r²SCAN-D4": 64.6, "LC-ωPBE-D3(BJ)": 71.7, "ωB97M-V in C-PCM": 69.1}, {"member": "Si(NH₂)F₂–N(SiH₃)₂", "ωB97M-V": 42.4, "PBE0-D3(BJ)": 41.0, "r²SCAN-D4": 38.9, "LC-ωPBE-D3(BJ)": 44.4, "ωB97M-V in C-PCM": 47.5}, {"member": "SiF₃–N(SiH₃)₂", "ωB97M-V": 38.2, "PBE0-D3(BJ)": 38.3, "r²SCAN-D4": 34.5, "LC-ωPBE-D3(BJ)": 40.8, "ωB97M-V in C-PCM": 39.0}], "agreement": {"margin": 4.0, "all methods": {"on_each_member's_sign": {"agree": 3, "disagree": 0}, "on_each_pair's_order": {"agree": 2, "disagree": 0, "too_close_to_tell": 1}}, "PBE0-D3(BJ) against ωB97M-V": {"on_each_member's_sign": {"agree": 3, "disagree": 0}, "on_each_pair's_order": {"agree": 2, "disagree": 0, "too_close_to_tell": 1}, "mean_difference": -1.8, "mean_absolute_difference_as_percent_of_the_mean_size": 3.8, "mean_absolute_difference_in_changes_between_members_as_percent_of_their_mean_size": 14.0}, "r²SCAN-D4 against ωB97M-V": {"on_each_member's_sign": {"agree": 3, "disagree": 0}, "on_each_pair's_order": {"agree": 3, "disagree": 0}, "mean_difference": -3.6, "mean_absolute_difference_as_percent_of_the_mean_size": 7.3, "mean_absolute_difference_in_changes_between_members_as_percent_of_their_mean_size": 0.7}, "LC-ωPBE-D3(BJ) against ωB97M-V": {"on_each_member's_sign": {"agree": 3, "disagree": 0}, "on_each_pair's_order": {"agree": 2, "disagree": 0, "too_close_to_tell": 1}, "mean_difference": 2.7, "mean_absolute_difference_as_percent_of_the_mean_size": 5.4, "mean_absolute_difference_in_changes_between_members_as_percent_of_their_mean_size": 5.0}, "ωB97M-V in C-PCM against ωB97M-V": {"on_each_member's_sign": {"agree": 3, "disagree": 0}, "on_each_pair's_order": {"agree": 3, "disagree": 0}, "mean_difference": 2.27, "mean_absolute_difference_as_percent_of_the_mean_size": 4.6, "mean_absolute_difference_in_changes_between_members_as_percent_of_their_mean_size": 14.3}}}]}